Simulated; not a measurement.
{"material": "P-4m2 InGaSb₂(100) [zincblende (110)] on R-3m KPrTe₂(10-14)", "family": "junctions of semiconductors and insulators", "design": {"substrate": "KPrTe2", "film": "InGaSb2", "fit": 1}, "method": "One abrupt interface between two stoichiometric slabs in vacuum, at 0 K, with the film strained to the substrate. Indices are on the axes of each space group's standard setting. Each crystal was relaxed beforehand in r²SCAN+rVV10 in VASP. The learned potential PET-MAD ranked its faces and endings, and with D3 chose the arrangement, and but for magnetic metals and some other magnets set the film's thinning and inner displacements and each slab's far face, which DFT holds as they are. r²SCAN+rVV10 in our DFT code (PAW, 480 eV, dipole correction) relaxed up to 6 Å on each side of the interface, and the same atoms of each slab alone, for up to three pairs of endings. The values are those of the pair with the highest work of separation less the cost of its two cuts, which is the potential's less what the bare slabs gain in DFT. Band edges are those of the unstrained bulk crystals in HSE06, plus any spin–orbit shift from r²SCAN in VASP, lined up by the atoms' potentials in each slab's middle, and followed to the interface along any field there.", "check_against_measurements": {"summary": "The valence offsets were compared with published measurements on 103 pairs, whatever face was measured, and the conduction offsets on 40, many of them derived from measured gaps. They were 0.91 and 0.93 eV off (root mean square). Half of the valence offsets were within 0.38 eV, but 19 missed by over 1 eV, and the worst by 3.9 eV. Sorted afterwards, those with a face that is said to be made neutral by a partly filled plane, or with a warning of a field, did no better than predicting no change, and those with a gap of over 6 eV were about 1.2 eV off. The work and the dipole are unchecked. About a fifth of the library was added after this comparison: most of its magnets, ordered alloys and semimetals, every crystal of over 24 atoms, and those with Pr, Nd or a noble gas.", "properties": {"valence offset": {"bar": "missed, with a mean error in a change of 0.92 eV, against a bar of 0.35 and 1.76 for predicting no change", "least_change_taken_as_resolved": "0.95 eV"}, "conduction offset": {"bar": "missed, with a mean error in a change of 0.70 eV, against a bar of 0.35 and 1.42 for predicting no change", "least_change_taken_as_resolved": "0.95 eV"}}}, "warnings": ["Under this face, InGaSb₂'s ordered cell has planes with unlike shares of In and Ga, where a random alloy's are alike. So its bare levels and the values belong to this ordering and ending, and needn't be the alloy's.", "The 4f electrons of Pr are held in the core, as for a trivalent atom, by pslibrary's PAW files with an added f projector that was set by agreement with VASP.", "In real KPrTe₂, 4f levels can lie inside this gap, which may then be narrower, and neither code has them.", "InGaSb₂ is a small ordered cell, which stands for a crystal whose mixed atoms are usually disordered. Its gap and band edges may differ from a random one's by a few tenths of an eV.", "Nothing tests how far the two crystals would react in time, or whether this interface could be grown. Other faces, endings or oxygen contents can give very different values."], "caution": "Some of these results are doubtful; see the notes after them.", "substrate": {"formula": "KPrTe2", "space_group": "R-3m", "lattice_lengths_A": [4.626, 4.626, 24.361], "face": "(10-14)", "cells_in_the_ending": 1, "outer_planes_before_relaxing": "KPrTe₂, KPrTe₂ at 3.5 Å", "on_the_relaxed_bare_face": "each element's outermost atom lies at a depth of 0.0 Å for Te, 0.1 Å for K and 0.4 Å for Pr", "hse06_gap_eV": 1.6, "r2scan_rvv10_gap_without_spin_orbit_coupling_eV": 1.53, "spin_orbit_coupling_included": true, "bare_ionisation_energy_eV": 4.71, "bare_electron_affinity_eV": 3.11}, "film": {"formula": "InGaSb2", "space_group": "P-4m2", "lattice_lengths_A": [4.445, 4.445, 6.388], "face": "(100)", "cells_in_the_ending": 1, "outer_planes_before_relaxing": "InSb, GaSb at 2.2 Å", "on_the_relaxed_bare_face": "each element's outermost atom lies at a depth of 0.0 Å for Sb, 0.7 Å for In and 2.3 Å for Ga", "note": "The lattice lengths are the unstrained crystal's, and the bare levels the strained film's.", "hse06_gap_eV": 0.11, "r2scan_rvv10_gap_without_spin_orbit_coupling_eV": 0.06, "spin_orbit_coupling_included": true, "bare_ionisation_energy_eV": 4.52, "bare_electron_affinity_eV": 4.41}, "fit": "3 cells of InGaSb₂(100) on 2 of KPrTe₂(10-14), with [010] along [1-210], in 89.9 Å² and 116 atoms; the film is strained by +4.1% and +1.4% in the plane and −1.3% along its normal", "values": {"valence_offset_eV": 0.9, "conduction_offset_eV": -0.59, "work_of_separation_J_per_m2": 0.48, "shortest_distance_across_A": 3.01, "interface_dipole_eV": 0.71, "alignment": "straddling (type I), with the lower conduction edge in InGaSb₂ and the higher valence edge in InGaSb₂"}, "standard_errors": {}, "definitions": {"valence_offset_eV": "The film's valence edge less the substrate's.", "conduction_offset_eV": "The film's conduction edge less the substrate's.", "work_of_separation_J_per_m2": "The energy to part the interface into two relaxed slabs, with the film still strained.", "shortest_distance_across_A": "The shortest distance between an atom of the substrate and one of the film.", "interface_dipole_eV": "How far joining raises the film's levels against the substrate's, from where a common vacuum level puts them."}, "search": ["the learned potential PET-MAD, with D3's dispersion, relaxed 32 placings of 2 pairs of endings, and has a work of separation of 0.48 J/m² for this one", "KPrTe₂ ends, before relaxing and in one cell of its face, in KPrTe₂, KPrTe₂ at 3.5 Å", "InGaSb₂ ends, before relaxing and in one cell of its face, in InSb, GaSb at 2.2 Å", "InGaSb₂'s indices are on its ordered cell's axes, and its (100) is the (110) face of its parent zincblende", "the potential has no spin, and was given La in place of Pr"], "other_endings": ["in the same DFT with InGaSb₂ ending in GaSb, InSb at 2.2 Å, which ranks 0.07 J/m² behind: valence offset +0.82 eV, conduction offset −0.67 eV, dipole +0.75 eV and work of separation 0.41 J/m², with a bare ionisation energy of 4.65 eV for InGaSb₂ and Ga–Te nearest across (its joined cell's furthest atom, of Te, moved 0.96 Å)"], "bonding": "shortest distance across 3.01 Å (In–Te, the film's atom first); contacts within 1.17 times their covalent radii and 0.7 Å of both atoms' shortest: In–Te 2.2 per nm² at 3.01–3.13 Å, Sb–Pr 2.2 per nm² at 3.19–3.31 Å, Sb–K 1.1 per nm² at 3.23 Å", "structure": {"cell_A": [[4.626, 0.0, 0.0], [0.0, 19.439, 0.0], [0.0, 0.0, 57.6]], "symbols": "Te K Pr Te Te K Pr Te Te K Pr Te Te K Pr Te Te K Pr Te Te K Pr Te Te K Pr Te Te K Pr Te Te K Pr Te Te K Pr Te Te K Pr Te Te K Pr Te Te K Pr Te Te K Pr Te Ga Sb In Sb Ga Sb In Sb Ga Sb In Sb Ga Sb In Sb Ga Sb In Sb Ga Sb In Sb Ga Sb In Sb Ga Sb In Sb Ga Sb In Sb Ga Sb In Sb Ga Sb In Sb Ga Sb In Sb Ga Sb In Sb Ga Sb In Sb Ga Sb In Sb", "substrate_atoms": 56, "positions_from_the_learned_potential_A": [[2.32, 8.75, 7.13], [0.01, 6.1, 7.29], [0.0, 1.12, 7.53], [2.31, 3.39, 7.45], [4.63, 1.26, 10.65], [2.31, 8.35, 10.67], [2.31, 3.52, 10.68], [4.62, 5.74, 10.81], [2.31, 3.55, 13.93], [0.0, 0.91, 14.07], [0.0, 5.77, 14.07], [2.31, 8.0, 14.2], [4.63, 5.75, 17.28], [2.31, 3.11, 17.41], [2.31, 7.97, 17.41], [0.0, 0.48, 17.55], [2.31, 7.95, 20.63], [0.0, 5.32, 20.76], [0.0, 0.46, 20.76], [2.31, 2.68, 20.9], [0.0, 0.48, 23.98], [2.32, 7.53, 24.19], [2.32, 2.7, 24.07], [0.0, 4.97, 24.24], [2.32, 2.66, 27.2], [0.01, 0.29, 27.7], [0.01, 4.81, 27.46], [2.32, 6.99, 28.02], [2.32, 18.47, 7.13], [0.01, 15.82, 7.29], [0.0, 10.84, 7.53], [2.31, 13.11, 7.45], [4.63, 10.98, 10.65], [2.31, 18.07, 10.67], [2.31, 13.24, 10.68], [4.62, 15.46, 10.81], [2.31, 13.27, 13.93], [0.0, 10.63, 14.07], [0.0, 15.49, 14.07], [2.31, 17.72, 14.2], [4.63, 15.47, 17.28], [2.31, 12.83, 17.41], [2.31, 17.69, 17.41], [0.0, 10.2, 17.55], [2.31, 17.67, 20.63], [0.0, 15.04, 20.76], [0.0, 10.18, 20.76], [2.31, 12.4, 20.9], [0.0, 10.22, 24.02], [2.32, 17.36, 24.08], [2.32, 12.46, 24.19], [4.62, 14.69, 24.31], [2.32, 12.61, 27.6], [0.02, 9.67, 27.34], [0.01, 14.93, 27.54], [2.31, 17.2, 27.52], [4.62, 8.04, 49.64], [2.31, 6.87, 50.47], [2.32, 5.28, 48.11], [0.0, 10.08, 47.96], [4.62, 8.46, 45.82], [2.31, 6.99, 45.82], [2.31, 5.21, 43.63], [4.62, 10.01, 43.63], [4.62, 8.46, 41.44], [2.31, 6.99, 41.44], [2.31, 5.21, 39.24], [4.62, 10.01, 39.24], [4.62, 8.46, 37.05], [2.31, 6.99, 37.05], [2.31, 5.22, 34.82], [0.0, 10.05, 34.95], [0.0, 8.57, 32.75], [2.31, 7.13, 32.74], [2.31, 5.38, 30.56], [4.62, 9.96, 30.54], [4.62, 14.52, 49.64], [2.31, 13.35, 50.47], [2.32, 11.76, 48.11], [0.0, 16.56, 47.96], [4.62, 14.94, 45.82], [2.31, 13.47, 45.82], [2.31, 11.69, 43.63], [4.62, 16.49, 43.63], [4.62, 14.94, 41.44], [2.31, 13.47, 41.44], [2.31, 11.69, 39.24], [4.62, 16.49, 39.24], [4.62, 14.94, 37.05], [2.31, 13.47, 37.05], [2.31, 11.68, 34.89], [4.62, 16.58, 34.94], [0.01, 14.89, 32.93], [2.32, 13.49, 32.74], [2.31, 11.52, 30.72], [0.0, 16.1, 30.63], [4.62, 1.56, 49.64], [2.31, 0.39, 50.47], [2.32, 18.24, 48.11], [0.0, 3.6, 47.96], [4.62, 1.98, 45.82], [2.31, 0.51, 45.82], [2.31, 18.17, 43.63], [4.62, 3.53, 43.63], [4.62, 1.98, 41.44], [2.31, 0.51, 41.44], [2.31, 18.17, 39.24], [4.62, 3.53, 39.24], [4.62, 1.98, 37.05], [2.31, 0.51, 37.05], [2.31, 18.28, 34.74], [4.62, 3.5, 34.82], [0.0, 2.04, 32.54], [2.31, 0.51, 32.37], [2.32, 17.65, 30.56], [0.0, 3.68, 30.44]], "relaxed_positions_A": [[2.32, 8.75, 7.13], [0.01, 6.1, 7.29], [0.0, 1.12, 7.53], [2.31, 3.39, 7.45], [4.63, 1.26, 10.65], [2.31, 8.35, 10.67], [2.31, 3.52, 10.68], [4.62, 5.74, 10.81], [2.31, 3.55, 13.93], [0.0, 0.91, 14.07], [0.0, 5.77, 14.07], [2.31, 8.0, 14.2], [4.63, 5.75, 17.28], [2.31, 3.11, 17.41], [2.31, 7.97, 17.41], [0.0, 0.48, 17.55], [2.31, 7.95, 20.63], [0.0, 5.32, 20.76], [0.0, 0.46, 20.76], [2.31, 2.68, 20.9], [0.0, 0.48, 23.96], [2.32, 7.51, 24.18], [2.32, 2.69, 24.07], [0.0, 4.95, 24.22], [2.32, 2.61, 27.17], [0.0, 0.24, 27.7], [0.01, 4.75, 27.41], [2.32, 6.92, 27.98], [2.32, 18.47, 7.13], [0.01, 15.82, 7.29], [0.0, 10.84, 7.53], [2.31, 13.11, 7.45], [4.63, 10.98, 10.65], [2.31, 18.07, 10.67], [2.31, 13.24, 10.68], [4.62, 15.46, 10.81], [2.31, 13.27, 13.93], [0.0, 10.63, 14.07], [0.0, 15.49, 14.07], [2.31, 17.72, 14.2], [4.63, 15.47, 17.28], [2.31, 12.83, 17.41], [2.31, 17.69, 17.41], [0.0, 10.2, 17.55], [2.31, 17.67, 20.63], [0.0, 15.04, 20.76], [0.0, 10.18, 20.76], [2.31, 12.4, 20.9], [0.0, 10.23, 23.99], [2.32, 17.36, 24.07], [2.32, 12.46, 24.17], [4.63, 14.67, 24.3], [2.32, 12.59, 27.57], [0.01, 9.63, 27.31], [0.0, 14.88, 27.51], [2.32, 17.13, 27.48], [4.62, 8.04, 49.64], [2.32, 6.88, 50.46], [2.32, 5.28, 48.1], [0.01, 10.08, 47.96], [4.63, 8.47, 45.81], [2.31, 7.0, 45.82], [2.31, 5.22, 43.62], [4.63, 10.02, 43.62], [4.63, 8.47, 41.43], [2.31, 7.0, 41.43], [2.31, 5.22, 39.24], [4.63, 10.02, 39.24], [4.63, 8.47, 37.04], [2.31, 7.0, 37.04], [2.31, 5.22, 34.81], [0.0, 10.06, 34.94], [0.0, 8.58, 32.76], [2.31, 7.14, 32.71], [2.32, 5.37, 30.55], [4.63, 9.95, 30.52], [4.62, 14.52, 49.64], [2.32, 13.36, 50.46], [2.32, 11.76, 48.1], [0.01, 16.56, 47.96], [4.63, 14.95, 45.81], [2.31, 13.48, 45.82], [2.31, 11.7, 43.62], [4.63, 16.5, 43.62], [4.63, 14.95, 41.43], [2.31, 13.48, 41.43], [2.31, 11.7, 39.24], [4.63, 16.5, 39.24], [4.63, 14.95, 37.04], [2.31, 13.48, 37.04], [2.31, 11.68, 34.88], [4.63, 16.6, 34.92], [0.0, 14.89, 32.92], [2.32, 13.49, 32.73], [2.31, 11.52, 30.73], [0.0, 16.08, 30.6], [4.62, 1.56, 49.64], [2.32, 0.4, 50.46], [2.32, 18.24, 48.1], [0.01, 3.6, 47.96], [4.63, 1.99, 45.81], [2.31, 0.52, 45.82], [2.31, 18.18, 43.62], [4.63, 3.54, 43.62], [4.63, 1.99, 41.43], [2.31, 0.52, 41.43], [2.31, 18.18, 39.24], [4.63, 3.54, 39.24], [4.63, 1.99, 37.04], [2.31, 0.52, 37.04], [2.31, 18.29, 34.73], [4.63, 3.51, 34.81], [0.0, 2.05, 32.53], [2.32, 0.52, 32.35], [2.32, 17.65, 30.57], [0.0, 3.68, 30.42]], "largest_force_eV_per_A": 0.043}, "notes_on_the_results": {"warnings": ["r²SCAN inverts InGaSb₂'s bands, at least with spin–orbit coupling, so its shifts are those of its p and s levels at Γ, which were told apart once beforehand. Its edges are less sure for that."]}, "run_times": ["structure search with the learned potential PET-MAD and D3 (116 atoms): 176 s on 16 vCPUs (AMD EPYC).", "r²SCAN+rVV10 potentials and edges of a bulk crystal in our DFT code, 2 runs (4 atoms): 4 to 7 s each on 16 vCPUs (AMD EPYC, Intel Xeon).", "HSE06 band edges of a bulk crystal in our DFT code (4 atoms): 36 s on 16 vCPUs (AMD EPYC).", "HSE06 band edges of a bulk crystal in our DFT code (4 atoms): 6 s on 16 vCPUs (AMD EPYC).", "r²SCAN+rVV10 relaxation of a slab in our DFT code, 5 runs (56 to 116 atoms): 105 to 1,010 s each on 16 vCPUs (AMD EPYC, Intel Xeon).", "r²SCAN+rVV10 single point of a slab in our DFT code, 5 runs (56 to 116 atoms): 70 to 610 s each on 16 vCPUs (AMD EPYC, Intel Xeon)."]}